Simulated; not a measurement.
{"series": "Wet etching by OH⁻, with 2 further water molecules: SiF₃ bound to another Si through O", "what_changes": "the group that leaves", "about": "These values are gathered from the members' own records, and the series may have further members that aren't given here. A pair of members is compared in the methods that have both. The methods disagree on it if two put it in opposite orders, each by more than any stated margin, and it's otherwise too close to tell if one is within that margin. Signs are counted likewise. A percentage is null where the mean size is within the margin. Agreement between methods doesn't show that they're right.", "quantities": [{"quantity": "the free-energy barrier at 25 °C, in kJ/mol, as the largest rise from the separate reactants, their complex or an intermediate", "methods_and_checks": ["Each cluster is a free molecule, whose name gives the bond that breaks after a dash, or as atoms 1 and 2 of its SMILES, and one step's rate isn't a film's etch rate. The functionals' values are def2-TZVPD single points by PySCF 2.15.1, in SMD water unless another continuum is named, on B3LYP-D4's structures, which a learned potential proposed, and with B3LYP-D4's vibrations. Any CCSD(T) is Psi4 1.11's DLPNO, with MP2's correction to the basis limit and ωB97M-V's solvation. The separate reactants are the cluster alone, and the etchant with its waters, each at 1 mol/L but for water, which is pure. Every method's barrier is along the path whose top is the lowest found by ωB97M-V, though it may start from a minimum beside that path, and every method's highest free energy is on that same path, which needn't be the lowest by the other methods. These calculations missed their check against measurements. ωB97M-V's barriers are 13 kJ/mol (17%) off on average for molecules in water, and order 49 of 53 clearly different pairs rightly, but its differences are about as far off as the measured ones are large. Against films' etch rates it's 27 kJ/mol (30%) off for Si, Ge and their compounds, and 44 (54%) too low for metals' oxides. It orders only 24 of 35 clear pairs of films rightly, and wrongly makes nitride faster than silica in dilute HF, and Ge slower than Si in H₂O₂.", "Water's own path also runs in such a bath, so a barrier above water's doesn't mean that this etchant slows the step."], "members": [{"member": "SiF₃–OSiH₃", "note": "Associative.", "ωB97M-V": 72.1, "PBE0-D3(BJ)": 69.2, "r²SCAN-D4": 59.8, "LC-ωPBE-D3(BJ)": 67.2, "CCSD(T)": 85.4, "ωB97M-V in C-PCM": 73.7}, {"member": "SiF₃–OSi(OH)₃", "note": "Associative.", "ωB97M-V": 73.8, "PBE0-D3(BJ)": 73.7, "r²SCAN-D4": 64.4, "LC-ωPBE-D3(BJ)": 69.6, "CCSD(T)": 86.6, "ωB97M-V in C-PCM": 76.0}], "agreement": {"margin": 4.0, "all methods": {"on_each_member's_sign": {"agree": 2, "disagree": 0}, "on_each_pair's_order": {"agree": 0, "disagree": 0, "too_close_to_tell": 1}}, "PBE0-D3(BJ) against ωB97M-V": {"on_each_member's_sign": {"agree": 2, "disagree": 0}, "on_each_pair's_order": {"agree": 0, "disagree": 0, "too_close_to_tell": 1}, "mean_difference": -1.5, "mean_absolute_difference_as_percent_of_the_mean_size": 2.1, "mean_absolute_difference_in_changes_between_members_as_percent_of_their_mean_size": null}, "r²SCAN-D4 against ωB97M-V": {"on_each_member's_sign": {"agree": 2, "disagree": 0}, "on_each_pair's_order": {"agree": 0, "disagree": 0, "too_close_to_tell": 1}, "mean_difference": -10.8, "mean_absolute_difference_as_percent_of_the_mean_size": 14.9, "mean_absolute_difference_in_changes_between_members_as_percent_of_their_mean_size": null}, "LC-ωPBE-D3(BJ) against ωB97M-V": {"on_each_member's_sign": {"agree": 2, "disagree": 0}, "on_each_pair's_order": {"agree": 0, "disagree": 0, "too_close_to_tell": 1}, "mean_difference": -4.55, "mean_absolute_difference_as_percent_of_the_mean_size": 6.2, "mean_absolute_difference_in_changes_between_members_as_percent_of_their_mean_size": null}, "CCSD(T) against ωB97M-V": {"on_each_member's_sign": {"agree": 2, "disagree": 0}, "on_each_pair's_order": {"agree": 0, "disagree": 0, "too_close_to_tell": 1}, "mean_difference": 13.1, "mean_absolute_difference_as_percent_of_the_mean_size": 17.9, "mean_absolute_difference_in_changes_between_members_as_percent_of_their_mean_size": null}, "ωB97M-V in C-PCM against ωB97M-V": {"on_each_member's_sign": {"agree": 2, "disagree": 0}, "on_each_pair's_order": {"agree": 0, "disagree": 0, "too_close_to_tell": 1}, "mean_difference": 1.9, "mean_absolute_difference_as_percent_of_the_mean_size": 2.6, "mean_absolute_difference_in_changes_between_members_as_percent_of_their_mean_size": null}}}, {"quantity": "the path's highest free energy above the separate reactants at 25 °C, in kJ/mol", "methods_and_checks": ["Each cluster is a free molecule, whose name gives the bond that breaks after a dash, or as atoms 1 and 2 of its SMILES, and one step's rate isn't a film's etch rate. The functionals' values are def2-TZVPD single points by PySCF 2.15.1, in SMD water unless another continuum is named, on B3LYP-D4's structures, which a learned potential proposed, and with B3LYP-D4's vibrations. Any CCSD(T) is Psi4 1.11's DLPNO, with MP2's correction to the basis limit and ωB97M-V's solvation. The separate reactants are the cluster alone, and the etchant with its waters, each at 1 mol/L but for water, which is pure. Every method's barrier is along the path whose top is the lowest found by ωB97M-V, though it may start from a minimum beside that path, and every method's highest free energy is on that same path, which needn't be the lowest by the other methods. These calculations missed their check against measurements. ωB97M-V's barriers are 13 kJ/mol (17%) off on average for molecules in water, and order 49 of 53 clearly different pairs rightly, but its differences are about as far off as the measured ones are large. Against films' etch rates it's 27 kJ/mol (30%) off for Si, Ge and their compounds, and 44 (54%) too low for metals' oxides. It orders only 24 of 35 clear pairs of films rightly, and wrongly makes nitride faster than silica in dilute HF, and Ge slower than Si in H₂O₂.", "Water's own path also runs in such a bath, so a barrier above water's doesn't mean that this etchant slows the step."], "members": [{"member": "SiF₃–OSiH₃", "ωB97M-V": 30.3, "PBE0-D3(BJ)": 33.7, "r²SCAN-D4": 28.3, "LC-ωPBE-D3(BJ)": 34.0, "CCSD(T)": 33.4, "ωB97M-V in C-PCM": 33.8}, {"member": "SiF₃–OSi(OH)₃", "ωB97M-V": -23.0, "PBE0-D3(BJ)": -19.5, "r²SCAN-D4": -25.9, "LC-ωPBE-D3(BJ)": -16.5, "CCSD(T)": -7.6, "ωB97M-V in C-PCM": -30.1}], "agreement": {"margin": 4.0, "all methods": {"on_each_member's_sign": {"agree": 2, "disagree": 0}, "on_each_pair's_order": {"agree": 1, "disagree": 0}}, "PBE0-D3(BJ) against ωB97M-V": {"on_each_member's_sign": {"agree": 2, "disagree": 0}, "on_each_pair's_order": {"agree": 1, "disagree": 0}, "mean_difference": 3.45, "mean_absolute_difference_as_percent_of_the_mean_size": 12.9, "mean_absolute_difference_in_changes_between_members_as_percent_of_their_mean_size": 0.2}, "r²SCAN-D4 against ωB97M-V": {"on_each_member's_sign": {"agree": 2, "disagree": 0}, "on_each_pair's_order": {"agree": 1, "disagree": 0}, "mean_difference": -2.45, "mean_absolute_difference_as_percent_of_the_mean_size": 9.2, "mean_absolute_difference_in_changes_between_members_as_percent_of_their_mean_size": 1.7}, "LC-ωPBE-D3(BJ) against ωB97M-V": {"on_each_member's_sign": {"agree": 2, "disagree": 0}, "on_each_pair's_order": {"agree": 1, "disagree": 0}, "mean_difference": 5.1, "mean_absolute_difference_as_percent_of_the_mean_size": 19.1, "mean_absolute_difference_in_changes_between_members_as_percent_of_their_mean_size": 5.3}, "CCSD(T) against ωB97M-V": {"on_each_member's_sign": {"agree": 2, "disagree": 0}, "on_each_pair's_order": {"agree": 1, "disagree": 0}, "mean_difference": 9.25, "mean_absolute_difference_as_percent_of_the_mean_size": 34.7, "mean_absolute_difference_in_changes_between_members_as_percent_of_their_mean_size": 23.1}, "ωB97M-V in C-PCM against ωB97M-V": {"on_each_member's_sign": {"agree": 2, "disagree": 0}, "on_each_pair's_order": {"agree": 1, "disagree": 0}, "mean_difference": -1.8, "mean_absolute_difference_as_percent_of_the_mean_size": 19.9, "mean_absolute_difference_in_changes_between_members_as_percent_of_their_mean_size": 19.9}}}]}